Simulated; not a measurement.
{"property": "how strain changes a point defect's energies", "host": "4H-SiC", "formula": "SiC", "defect": "a vacancy of Si paired with an interstitial H", "symbol": "v_Si–H_i", "method": "Plane-wave PAW DFT, in a supercell of 400 sites with one k-point at Γ, Gaussian smearing of 0.01 eV and no symmetry, at 0 K and without vibrations, dispersion or spin–orbit coupling. Each charge starts from its own lowest site, structure and spin, which a search of many sites, rebonded shapes and random moves had found in r²SCAN and HSE06, without strain and with an older build. HSE06 relaxed the atoms to 0.005 eV/Å without strain, and to 0.01 at each strain of the series. DD-r²SCAN and r²SCAN each moved the atoms again, without strain. Each method has its own lattice and elastic constants, and its cutoff's middle is 510 eV in HSE06, 570 eV in DD-r²SCAN and 570 eV in r²SCAN. DD-r²SCAN is a dielectric-dependent global hybrid on r²SCAN, whose 15.1% of exact exchange is the inverse of r²SCAN's optical permittivity. G₀W₀ gives only the slope of the host's gap, on r²SCAN's orbitals and lattice and among 6×6×2 k-points. Each relaxed cell was searched for lower electronic states, with an open shell's net spin held. A strained one starts from the unstrained structure and magnetic order, so another form may come lower under strain. Dipoles come from the stress less the perfect supercell's, averaged over the defect's own symmetry. Charged formation energies have Kumagai and Oba's correction, with r²SCAN's static permittivity and its slope in the strain. Their dipoles take the band edge's own slope, in place of the program's estimated offset.", "known_error": "Against measurements, and as a share of their mean size, HSE06 missed the volumes of 12 dopants in Si, Ge, GaAs and diamond by 20% on average, the pressure shifts of 16 levels in Si, Ge, GaAs and InP by 19%, and the traceless dipoles of 6 defects in Si and diamond by 26%, with every clear sign right. Most of those levels' shifts are largely the band's own. No other host was checked, and so no oxide or nitride.", "definitions": "Strain and stress are positive in tension. The conventional cell's a lies along x and its b in the plane of x and y, and tensors are listed as xx, yy, zz, yz, xz and xy. The elastic dipole is minus the formation energy's slope in the strain, with the atoms' chemical potentials fixed. The relaxation volume is that energy's slope in the pressure, where 1 Å³ is 6.24 meV/GPa. It's the crystal's change of volume at a fixed number of sites. An atom's listed neighbours are only its nearest, and may leave out bonds that are over about a tenth longer. So these volumes and the series leave out the new site that a vacancy's atom may take elsewhere, which its formation volume and enthalpy would include. A charged defect's values depend on where its electrons go, and have the Fermi level tied to the valence band's top unless they name the conduction band. Where a strain splits either edge, dipoles and slopes take its mean, while the series takes the highest valence state and the lowest conduction one. Under biaxial strain the crystal is a film on the named plane with a free face, and under uniaxial stress a bar along the named direction with free sides, both by linear elasticity. Slopes are for the printed orientation under each equivalent plane or direction. The series takes at each sign the one that lowers the energy most, as if the defect could turn. Each charge is oriented and turned by itself, so the difference of two charges' printed slopes needn't be a level's. The values hold only for the printed form and its copies under the host's symmetry. Any form on an unlike site or along an unlike bond (basal instead of along c, or the reverse) wasn't strained, though it can lie close in energy and have slopes of the other sign.", "notes": ["At the charge -1: Another spin lay close in the search, so the spin is uncertain.", "By the search it can also take the charge -3, at which it wasn't strained."], "host_crystal": {"space_group": "P6_3mc", "a_b_c_Å": {"HSE06": [3.073, 3.073, 10.056], "DD-r²SCAN": [3.069, 3.069, 10.048], "r²SCAN": [3.078, 3.078, 10.077]}, "volume_per_atom_Å3": {"HSE06": 10.28, "DD-r²SCAN": 10.25, "r²SCAN": 10.33}, "bulk_modulus_GPa": {"HSE06": 232, "DD-r²SCAN": 235, "r²SCAN": 227}, "elastic_constants_in_HSE06_GPa": {"C11": 528, "C12": 115, "C13": 57, "C33": 577, "C44": 171, "C66": 207}, "band_gap_eV": {"HSE06": 3.15, "DD-r²SCAN": 3.51, "r²SCAN": 2.61}, "gap_under_pressure_meV_per_GPa": {"HSE06": 2.3, "DD-r²SCAN": 3.0, "r²SCAN": 2.3, "G₀W₀": 4.4}, "dipole_to_add_per_unit_charge_for_the_conduction_band_in_HSE06_eV": [-2.6, -2.6, 6.8, 0.0, 0.0, 0.0]}, "states": [{"charge": 0, "net_spin_μB": 1, "structure_in_HSE06": {"point_group_within_0.04_Å": "m", "in_words": "One H lies between the sites, with 1 C at 1.10 Å. A site of Si, which in the perfect crystal has 4 neighbours at a mean 1.89 Å, is empty, with 4 C at 1.98 to 2.10 Å from its middle. The largest moments, in μB, are 0.56 on C, 0.56 on C and -0.52 on C.", "nearest_atoms_Å": ["H 0.00 0.00 0.44", "C 0.00 0.00 1.54", "C 0.00 -1.96 -1.15", "C -1.72 0.98 -1.14", "C 1.72 0.98 -1.14"]}, "Bader_charges_and_volumes_in_HSE06": "H +0.06 e and 4.3 Å³; the perfect host's C -2.87 e and 16.3 Å³; the perfect host's Si +2.87 e and 4.3 Å³", "elastic_dipole_eV": {"HSE06": [6.3, 3.9, 7.2, 0.2, 0.0, 0.0], "DD-r²SCAN": [6.3, 3.9, 7.1, 0.2, 0.0, 0.0], "r²SCAN": [5.9, 3.1, 6.9, 0.2, 0.0, 0.0]}, "relaxation_volume_Å3": {"HSE06": 4.0, "DD-r²SCAN": 3.9, "r²SCAN": 3.8}, "slopes_of_the_formation_energy": {"meV_per_%_of_biaxial_strain": {"(0 0 1)": {"HSE06": -87, "DD-r²SCAN": -89, "r²SCAN": -78}}, "meV_per_%_of_strain_under_uniaxial_stress": {"[1 0 0]": {"HSE06": -50, "DD-r²SCAN": -49, "r²SCAN": -48}, "[1 1 0], [0 1 0]": {"HSE06": -27, "DD-r²SCAN": -28, "r²SCAN": -23}}}}, {"charge": -1, "net_spin_μB": 2, "structure_in_HSE06": {"point_group_within_0.04_Å": "3m", "in_words": "One H lies between the sites, with 1 C at 1.09 Å. A site of Si, which in the perfect crystal has 4 neighbours at a mean 1.89 Å, is empty, with 4 C at 2.00 to 2.03 Å from its middle. The largest moments, in μB, are 0.42 on C, 0.42 on C and 0.42 on C.", "nearest_atoms_Å": ["H 0.00 0.00 0.45", "C 0.00 0.00 1.55", "C 1.66 0.96 -1.14", "C 0.00 -1.91 -1.14", "C -1.66 0.96 -1.14"]}, "Bader_charges_and_volumes_in_HSE06": "H +0.10 e and 3.8 Å³", "elastic_dipole_eV": {"HSE06": [1.6, 1.6, 9.7, 0.0, 0.0, 0.0], "DD-r²SCAN": [1.7, 1.7, 9.8, 0.0, 0.0, 0.0], "r²SCAN": [1.7, 1.7, 9.3, 0.0, 0.0, 0.0]}, "relaxation_volume_Å3": {"HSE06": 3.0, "DD-r²SCAN": 3.0, "r²SCAN": 3.0}, "relaxation_volume_with_the_Fermi_level_at_the_conduction_band_Å3": {"HSE06": 2.6, "DD-r²SCAN": 2.6, "r²SCAN": 2.6}, "slopes_of_the_formation_energy": {"meV_per_%_of_biaxial_strain": {"(0 0 1)": {"HSE06": -13, "DD-r²SCAN": -16, "r²SCAN": -17}}, "meV_per_%_of_strain_under_uniaxial_stress": {"[1 0 0], [1 1 0], [0 1 0]": {"HSE06": -5, "DD-r²SCAN": -6, "r²SCAN": -7}}}}, {"charge": -2, "net_spin_μB": 1, "structure_in_HSE06": {"point_group_within_0.04_Å": "1", "in_words": "One H lies between the sites, with 1 C at 1.10 Å. A site of Si, which in the perfect crystal has 4 neighbours at a mean 1.88 Å, is empty, with 4 C at 1.97 to 2.09 Å from its middle. The largest moments, in μB, are 0.53 on C.", "nearest_atoms_Å": ["H -0.35 0.22 -0.13", "C -1.26 0.71 -0.53", "C 0.34 -0.23 2.16", "C 2.03 0.74 -0.56", "C 0.36 -2.20 -0.57"]}, "Bader_charges_and_volumes_in_HSE06": "H +0.14 e and 3.6 Å³", "elastic_dipole_eV": {"HSE06": [3.6, 1.1, 12.6, -0.6, 0.0, -0.9], "DD-r²SCAN": [3.8, 1.2, 12.8, -0.6, 0.0, -0.7], "r²SCAN": [3.1, 0.5, 12.6, -0.5, -0.2, -1.2]}, "relaxation_volume_Å3": {"HSE06": 4.0, "DD-r²SCAN": 4.1, "r²SCAN": 3.8}, "relaxation_volume_with_the_Fermi_level_at_the_conduction_band_Å3": {"HSE06": 3.3, "DD-r²SCAN": 3.1, "r²SCAN": 3.1}, "slopes_of_the_formation_energy": {"meV_per_%_of_biaxial_strain": {"(0 0 1)": {"HSE06": -22, "DD-r²SCAN": -26, "r²SCAN": -13}}, "meV_per_%_of_strain_under_uniaxial_stress": {"[1 0 0]": {"HSE06": -24, "DD-r²SCAN": -26, "r²SCAN": -21}, "[1 1 0]": {"HSE06": 8, "DD-r²SCAN": 5, "r²SCAN": 15}, "[0 1 0]": {"HSE06": -10, "DD-r²SCAN": -10, "r²SCAN": -10}}}}], "levels": [{"transition": "(0/-1)", "above_the_valence_band_eV": {"HSE06": 1.43, "DD-r²SCAN": 1.64, "r²SCAN": 1.03}, "growth_of_its_distance_from_the_valence_band_meV_per_GPa": {"HSE06": -6, "DD-r²SCAN": -6, "r²SCAN": -5}, "growth_of_its_distance_from_the_conduction_band_meV_per_GPa": {"HSE06": 9, "DD-r²SCAN": 9, "r²SCAN": 7}}, {"transition": "(-1/-2)", "notes": ["These charges' lowest forms are different centres, on unlike sites. So this level and its shifts hold only if the defect can move from one to the other."], "above_the_valence_band_eV": {"HSE06": 2.3, "DD-r²SCAN": 2.46, "r²SCAN": 1.94}, "growth_of_its_distance_from_the_valence_band_meV_per_GPa": {"HSE06": 6, "DD-r²SCAN": 6, "r²SCAN": 5}, "growth_of_its_distance_from_the_conduction_band_meV_per_GPa": {"HSE06": -4, "DD-r²SCAN": -4, "r²SCAN": -3}}], "agreement_of_the_methods": "Each of the defect's volumes and slopes has 3 methods. Of the 17 that aren't close to zero, they agree on every sign, and their range is a median 18% of the largest size. They agree on the order of the charges' volumes.", "series_in_HSE06": {"hydrostatic_pressure": {"volume_change_%": [-1.5, 0.0, 1.5], "pressure_GPa": [3.6, 0.0, -3.38], "band_gap_eV": [3.153, 3.146, 3.138], "charge_0": {"change_in_formation_energy_meV": [82, 0, -92], "mean_distance_from_H_to_its_1_nearest_C_Å": [1.096, 1.097, 1.098], "mean_distance_from_an_empty_site_of_Si_to_its_neighbours_Å": [2.039, 2.064, 2.088]}, "charge_-1": {"change_in_formation_energy_meV": [59, 0, -71], "mean_distance_from_H_to_its_1_nearest_C_Å": [1.094, 1.095, 1.096], "mean_distance_from_an_empty_site_of_Si_to_its_neighbours_Å": [2.001, 2.025, 2.049]}, "charge_-2": {"change_in_formation_energy_meV": [80, 0, -93], "mean_distance_from_H_to_its_1_nearest_C_Å": [1.098, 1.099, 1.099], "mean_distance_from_an_empty_site_of_Si_to_its_neighbours_Å": [2.012, 2.037, 2.062]}, "(0/-1)_above_the_valence_band_eV": [1.403, 1.426, 1.447], "(-1/-2)_between_different_centres_above_the_valence_band_eV": [2.317, 2.296, 2.274]}, "biaxial_strain_on_(0 0 1)": {"strain_%": [-2.0, -1.0, 0.0, 1.0, 2.0], "stress_GPa": [-13.7, -6.58, 0.0, 6.06, 11.62], "volume_change_per_unit_strain": 1.8, "band_gap_eV": [2.986, 3.073, 3.146, 3.145, 3.042], "rise_of_the_valence_top_beyond_its_mean_slope_meV": [13, 3, 0, 64, 161], "charge_0": {"change_in_formation_energy_meV": [85, 66, 0, -107, -249], "mean_distance_from_H_to_its_1_nearest_C_Å": [1.095, 1.096, 1.097, 1.098, 1.099], "mean_distance_from_an_empty_site_of_Si_to_its_neighbours_Å": [1.998, 2.032, 2.064, 2.095, 2.125]}, "charge_-1": {"change_in_formation_energy_meV": [-71, -11, 0, -95, -259], "mean_distance_from_H_to_its_1_nearest_C_Å": [1.095, 1.095, 1.095, 1.095, 1.095], "mean_distance_from_an_empty_site_of_Si_to_its_neighbours_Å": [1.963, 1.994, 2.025, 2.056, 2.086]}, "charge_-2": {"change_in_formation_energy_meV": [-65, -5, 0, -166, -434], "mean_distance_from_H_to_its_1_nearest_C_Å": [1.096, 1.098, 1.099, 1.1, 1.1], "mean_distance_from_an_empty_site_of_Si_to_its_neighbours_Å": [1.972, 2.004, 2.037, 2.07, 2.103]}, "(0/-1)_above_the_valence_band_eV": [1.27, 1.349, 1.426, 1.438, 1.415], "(-1/-2)_between_different_centres_above_the_valence_band_eV": [2.302, 2.302, 2.296, 2.225, 2.121]}, "uniaxial_stress_along_[1 0 0]_unless_another_is_named": {"strain_%": [-1.0, 0.0, 1.0], "stress_GPa": [-5.12, 0.0, 4.87], "volume_change_per_unit_strain": 0.71, "band_gap_eV": [3.04, 3.146, 3.069], "rise_of_the_valence_top_beyond_its_mean_slope_meV": [55, 0, 50], "charge_0": {"direction": ["[1 1 0]", null, "[1 0 0]"], "change_in_formation_energy_meV": [16, 0, -57], "mean_distance_from_H_to_its_1_nearest_C_Å": [1.097, 1.097, 1.097], "mean_distance_from_an_empty_site_of_Si_to_its_neighbours_Å": [2.051, 2.064, 2.076]}, "charge_-1": {"change_in_formation_energy_meV": [-59, 0, -64], "mean_distance_from_H_to_its_1_nearest_C_Å": [1.095, 1.095, 1.095], "mean_distance_from_an_empty_site_of_Si_to_its_neighbours_Å": [2.013, 2.025, 2.038]}, "charge_-2": {"direction": ["[1 1 0]", null, "[1 0 0]"], "change_in_formation_energy_meV": [-130, 0, -130], "mean_distance_from_H_to_its_1_nearest_C_Å": [1.098, 1.099, 1.099], "mean_distance_from_an_empty_site_of_Si_to_its_neighbours_Å": [2.023, 2.037, 2.049]}, "(0/-1)_above_the_valence_band_eV": [1.351, 1.426, 1.419], "(-1/-2)_between_different_centres_above_the_valence_band_eV": [2.225, 2.296, 2.23]}}, "run_times": ["HSE06 relaxation and search for lower states of the perfect supercell, in the DFT code (400 atoms): 40 s on one H200.", "HSE06 relaxation and search for lower states, in the DFT code, 3 runs (400 atoms): 41 to 54 s each on one H100.", "HSE06 relaxations and searches for lower states under strain of the perfect supercell, in the DFT code, 2 runs (400 atoms): 72 to 78 s each on one H200.", "HSE06 relaxations and searches for lower states under strain of the perfect supercell, in the DFT code, 2 runs (400 atoms): 73 to 140 s each on one H100.", "HSE06 relaxations and searches for lower states under strain, in the DFT code, 3 runs (400 atoms): 237 to 303 s each on one H100.", "DD-r²SCAN relaxation and search for lower states of the perfect supercell, in the DFT code (400 atoms): 55 s on one H200.", "DD-r²SCAN relaxation and search for lower states, in the DFT code, 3 runs (400 atoms): 51 to 66 s each on one H100.", "r²SCAN relaxation and search for lower states of the perfect supercell, in the DFT code (400 atoms): 135 s on 16 vCPUs (AMD EPYC).", "r²SCAN relaxation and search for lower states, in the DFT code, 3 runs (400 atoms): 583 to 771 s each on 16 vCPUs (Intel Xeon)."]}